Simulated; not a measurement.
{"series": "Adsorption of SiMe3Cl on anatase TiO₂(001)", "what_changes": "how the surface is ended", "about": "These values are gathered from the members' own records, and the series may have further members that aren't given here. A pair of members is compared in the methods that have both. The methods disagree on it if two put it in opposite orders, each by more than any stated margin, and it's otherwise too close to tell if one is within that margin. Signs are counted likewise. A percentage is null where the mean size is within the margin. Agreement between methods doesn't show that they're right.", "quantities": [{"quantity": "adsorption energy, in eV", "methods_and_checks": ["Plane-wave PAW DFT, with one adsorbate in a periodic slab's cell. A learned potential proposed the poses, r²SCAN+rVV10 relaxed the best, and the other functionals took its lowest structure, which they relaxed again on metals and left as it was elsewhere, so another form may be lower in them. Each value is for the lowest structure found in which the adsorbate stays whole, counted from the clean slab and the free adsorbate, and is negative for binding. A member that reacted in every start, or in effect in its lowest structure, is missing. Reactions weren't searched for and no barrier was calculated, so a member with no remark on a lower product may be only metastable too. Members can also differ in their cell, as each one's coverage shows, and unlike surfaces in their slab's thickness and in how fully they're ended."], "members": [{"member": "bare anatase TiO₂(001)", "note": "0.8 per nm²; Cl bonded to the surface's Ti at 2.67 Å; counted from a metastable form of the clean slab; the search also met a lower product of a reaction, at -2.40 eV in r²SCAN+rVV10; its class is unchecked against measurements", "r²SCAN+rVV10": -0.75, "rev-vdW-DF2": -0.58, "RPBE-D3": -0.65, "HSE06-D3": -0.88, "ωB97M-V": -0.77}, {"member": "fluorinated anatase TiO₂(001), with 4.7 terminal F per nm²", "note": "0.8 per nm²; Cl bonded to the surface's Ti at 2.60 Å; the search also met a lower product of a reaction, at -0.95 eV in r²SCAN+rVV10; its class is unchecked against measurements", "r²SCAN+rVV10": -0.56, "rev-vdW-DF2": -0.4, "RPBE-D3": -0.37, "HSE06-D3": -0.53, "ωB97M-V": -0.54}, {"member": "hydroxylated anatase TiO₂(001), with 4.7 terminal OH per nm²", "note": "0.8 per nm²; hydrogen-bonded; its class is unchecked against measurements", "r²SCAN+rVV10": -0.6, "rev-vdW-DF2": -0.53, "RPBE-D3": -0.7, "HSE06-D3": -0.76, "ωB97M-V": -0.63}], "agreement": {"margin": 0.05, "all methods": {"on_each_member's_sign": {"agree": 3, "disagree": 0}, "on_each_pair's_order": {"agree": 1, "disagree": 0, "too_close_to_tell": 2}}, "rev-vdW-DF2 against r²SCAN+rVV10": {"on_each_member's_sign": {"agree": 3, "disagree": 0}, "on_each_pair's_order": {"agree": 1, "disagree": 0, "too_close_to_tell": 2}, "mean_difference": 0.133, "mean_absolute_difference_as_percent_of_the_mean_size": 20.9, "mean_absolute_difference_in_changes_between_members_as_percent_of_their_mean_size": 52.6}, "RPBE-D3 against r²SCAN+rVV10": {"on_each_member's_sign": {"agree": 3, "disagree": 0}, "on_each_pair's_order": {"agree": 1, "disagree": 0, "too_close_to_tell": 2}, "mean_difference": 0.0633, "mean_absolute_difference_as_percent_of_the_mean_size": 20.4, "mean_absolute_difference_in_changes_between_members_as_percent_of_their_mean_size": 152.6}, "HSE06-D3 against r²SCAN+rVV10": {"on_each_member's_sign": {"agree": 3, "disagree": 0}, "on_each_pair's_order": {"agree": 2, "disagree": 0, "too_close_to_tell": 1}, "mean_difference": -0.0867, "mean_absolute_difference_as_percent_of_the_mean_size": 16.8, "mean_absolute_difference_in_changes_between_members_as_percent_of_their_mean_size": 100.0}, "ωB97M-V against r²SCAN+rVV10": {"on_each_member's_sign": {"agree": 3, "disagree": 0}, "on_each_pair's_order": {"agree": 2, "disagree": 0, "too_close_to_tell": 1}, "mean_difference": -0.01, "mean_absolute_difference_as_percent_of_the_mean_size": 3.7, "mean_absolute_difference_in_changes_between_members_as_percent_of_their_mean_size": 26.3}}}]}